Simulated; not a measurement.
{"reaction": "Mo((CH3)3CN)2Cl2 + H → Mo((CH3)3CN)2Cl + HCl", "what": "Abstraction in the gas: H takes Cl from Mo.", "abbreviations": {"(CH3)3CN": "tert-butylimido, bound by N"}, "about": "One reaction of two uncharged molecules in the gas. The first is a precursor for atomic layer or chemical vapour deposition, a fragment of one or the product of its earlier exchanges, and the other a co-reactant, etchant, by-product or radical that it may meet. Such reactions run where doses overlap, and are only analogues of those on a surface. The reaction was listed by rule, so the same pair may react faster in another way, and its molecules may never have been made. Each is taken as a monomer, though some, such as BH3 and many of Al's, dimerise. Formulas show which atoms are joined, and no multiple bonds.", "method": {"program": "PySCF 2.15.1, in Gaussian basis sets with density fitting. Elements beyond Kr have scalar-relativistic core potentials, and lighter ones no relativity.", "search": "The learned potential OrbMol-v2 searched each molecule's shapes, conformers and spins. It sought the path from random guesses with the bonds half made, and by drawing the free molecules together, and followed each saddle down on both sides. Isomers of one complex are taken to interconvert freely.", "structures": "The lowest few forms of each molecule and the lowest path's saddles were relaxed in ωB97X-D3(BJ), in def2-TZVP with def2-SVP on C and H. So were that path's intermediates, and the reactants' complex and the deepest one where the potential binds them by over 34 kJ/mol, in one whole spin. That functional also gave the harmonic vibrations (by finite differences), the dipoles, the Mayer bond orders and the Hirshfeld charges, whose free atoms are spherical, spin-restricted Hartree–Fock ones.", "energies": "Single points on those structures in def2-TZVPD, with no counterpoise correction. ωB97M-V is the main method, and each molecule has the spin that is lowest in it. Open shells are unrestricted, and so is a singlet saddle, pair's complex or molecule with a partly filled d shell, where ωB97X-D3(BJ) finds that lower. Those states were tested for stability only in that functional, from which the others start. The d⁰ molecules of Cr, Ru and Os were tested too, unless a doubt says otherwise, but are taken as open shells only where all four functionals prefer that by 8 kJ/mol or more, since exact exchange favours it. Other singlet molecules are restricted and untested. r²SCAN has no exact exchange, and usually puts barriers too low. Spin–orbit coupling is left out, but for the levels of free O, OH and halogen atoms, which are from separate first-order PBE0 runs in our DFT code.", "thermal_terms": "Ideal gases at 1 bar, of rigid rotors with unscaled harmonic vibrations, each in one conformer. The entropy of modes under about 100 cm⁻¹ is damped by Grimme's formula. All the methods share these terms.", "rates": "Transition-state theory from the free reactants over each saddle, with Eckart's tunnelling. That is in series with their meeting, as hard spheres 5 Å across, and with the products' parting, by detailed balance with such a meeting (or for a single product, with its falling apart at kT/h). They're forward rates, in the limit of high pressure, with any complex in a steady state. An error of 10 kJ/mol changes one eightfold at 300 °C. The shared entropies' error can be tenfold too, and isn't in the spread."}, "known_errors": ["Against measurements on small molecules, ωB97M-V missed three of our five marks. Its reaction enthalpies are off by 7 kJ/mol on average (8%) in 27 cases with no transition metal, which passed, and by 20 (24%) in 14 with one, which missed. Its 16 rates of abstraction are off threefold on average, which passed. Its 12 other rates are off twentyfold, and their changes between like cases by 106%, which missed. The worst are its only two of transition metals: Ti(NMe2)4 with NH3 is ten million times too slow, for no known reason, and Fe(CO)4 with H2, which changes spin, 20,000 times too fast. Its 20 activation energies are off by 7 kJ/mol (42%), which missed. In that order CCSD(T), which lacks that Ti case, is off by 6%, 16%, elevenfold, eightfold and 21%. Four more cases have no calculated rate. Nearly all the rates are of silanes and germanes, and none is of Mo, W, Ru, Rh or Ir, nor of an exchange between centres, a silylation, an addition to an oxo or a transfer of O.", "In 47 random cases with a rate, most of them small, a separate search from other random starts gave one over ten times higher in 1 (2%), by 300,000 times, and over ten times lower in 2.", "DFT refines only the potential's lowest saddle for a stage, unless that fails. "], "molecules": {"Mo((CH3)3CN)2Cl2": {"spin": "singlet", "reacting_bonds": ["Mo–Cl 2.29 Å, order 0.93"], "charges_e": ["Mo +0.70"], "dipole_D": 4.98, "symmetry_number": 2}, "H": {"spin": "doublet", "dipole_D": 0.0, "symmetry_number": 1}, "Mo((CH3)3CN)2Cl": {"spin": "doublet", "charges_e": ["Mo +0.64"], "dipole_D": 3.97, "symmetry_number": 1}, "HCl": {"spin": "singlet", "reacting_bonds": ["H–Cl 1.28 Å, order 0.99"], "dipole_D": 1.26, "symmetry_number": 1}}, "reaction_enthalpy_at_298_K_kJ_mol": {"ωB97M-V": -30.6, "PW6B95-D3(BJ)": -18.6, "PBE0-D3(BJ)": -11.7, "r²SCAN-D4": -4.0, "range": "26.6 kJ/mol, 164% of their mean size", "signs": "agree"}, "of_which_zero_point_kJ_mol": 12.3, "reaction_entropy_at_298_K_J_mol_K": 55.5, "ωB97M-V_reaction_free_energy_at_1_bar_kJ_mol": {"100 °C": -51.4, "200 °C": -56.9, "300 °C": -62.1, "400 °C": -67.1}, "paths": [{"whole_spin": "doublet", "tries": 336, "path": "The lowest found. A lower one may exist.", "stages": [{"saddle_between": "the reactants' complex and the products' complex, by descents in DFT", "imaginary_mode_cm-1": "94i", "enthalpy_over_the_free_reactants_at_298_K_kJ_mol": {"ωB97M-V": -13.6, "PW6B95-D3(BJ)": -16.8, "PBE0-D3(BJ)": -17.0, "r²SCAN-D4": -23.0, "range": "9.4 kJ/mol, 53% of their mean size", "signs": "agree"}, "of_which_zero_point_kJ_mol": 11.8, "entropy_at_298_K_J_mol_K": -96.7, "parting": ["Mo–Cl 2.50 Å, order 0.59"], "forming": ["H–Cl 1.67 Å, order 0.39"], "other_bonds_between_the_two": ["Mo–H 1.83 Å, order 0.49"], "charge_on_the_first_reactants_atoms_e": -0.03, "spin_on_them": 0.82, "structure_Å": "Mo 0.00 0.00 0.00; C 1.36 3.00 -1.82; H 1.51 3.83 -2.52; H 2.33 2.48 -1.68; H 1.05 3.41 -0.85; C 0.31 2.03 -2.36; C 0.74 1.45 -3.71; H -0.01 0.73 -4.08; H 1.70 0.92 -3.61; H 0.86 2.25 -4.45; C -1.06 2.72 -2.48; H -1.82 2.00 -2.83; H -1.00 3.55 -3.20; H -1.38 3.11 -1.50; N 0.15 0.92 -1.43; C -0.90 3.25 1.68; H -1.92 2.87 1.56; H -0.53 3.58 0.69; H -0.93 4.12 2.35; C 0.01 2.16 2.26; C -0.49 1.71 3.64; H -1.52 1.33 3.56; H 0.15 0.91 4.04; H -0.49 2.56 4.34; C 1.46 2.65 2.34; H 1.53 3.52 3.02; H 2.12 1.85 2.73; H 1.83 2.95 1.35; N -0.02 1.01 1.38; Cl -1.99 -1.19 -0.08; Cl 1.44 -2.03 0.15; H 1.78 -0.40 0.12"}], "lowest_complexes_found": [{"what": "the products' complex", "enthalpy_over_the_free_reactants_at_298_K_kJ_mol": {"ωB97M-V": -64.9, "PW6B95-D3(BJ)": -50.8, "PBE0-D3(BJ)": -47.9, "r²SCAN-D4": -38.2, "range": "26.7 kJ/mol, 53% of their mean size", "signs": "agree"}, "entropy_at_298_K_J_mol_K": -78.1, "parting": ["Mo–Cl 2.65 Å, order 0.36"], "forming": ["H–Cl 1.32 Å, order 0.84"], "charge_on_the_first_reactants_atoms_e": -0.13, "spin_on_them": 0.99}]}], "rates": {"°C": [100, 200, 300, 400], "log10_rate_constant_cm3_per_molecule_and_s": {"ωB97M-V": [-9.6, -9.9, -10.0, -10.1], "PW6B95-D3(BJ)": [-9.3, -9.5, -9.8, -9.9], "PBE0-D3(BJ)": [-9.2, -9.5, -9.7, -9.9], "r²SCAN-D4": [-8.8, -9.0, -9.3, -9.5], "range": [0.8, 0.9, 0.7, 0.6]}, "ωB97M-V_log10_chance_per_collision": [-1.0, -1.3, -1.5, -1.6], "ωB97M-V_limited_at_300_°C_by": "a saddle", "ωB97M-V_tunnelling_factor_at_the_highest_saddle": [1.0, 1.0, 1.0, 1.0]}, "doubts": ["Some of these results are doubtful; see the notes after them."], "notes_on_the_results": {"doubts": ["Its highest saddle lies below the free reactants in electronic energy, where transition-state theory overstates the rate. No barrier was sought on the way into the complex before it."]}, "run_times": ["search over shapes, conformers and spins, with the learned potential OrbMol-v2, 2 runs (30 to 31 atoms): 95 to 149 s each on 16 vCPUs (AMD EPYC, Intel Xeon).", "ωB97X-D3(BJ) relaxations and vibrations, and single points in four functionals, in PySCF, 2 runs (30 to 31 atoms): 3,933 to 6,544 s each on 16 vCPUs (AMD EPYC, Intel Xeon).", "ωB97X-D3(BJ) relaxations and vibrations, and single points in four functionals, in PySCF, 2 runs (1 to 2 atoms): 3 to 8 s each on 4 vCPUs (AMD EPYC).", "search over shapes, conformers and spins, with the learned potential OrbMol-v2 (2 atoms): 10 s on 4 vCPUs (AMD EPYC).", "search for a reaction's path, with the learned potential OrbMol-v2, 2 runs (32 atoms): 1,305 to 1,968 s each on 16 vCPUs (Intel Xeon).", "ωB97X-D3(BJ) saddle search and vibrations, and single points in four functionals, in PySCF (32 atoms): 13,252 s on 16 vCPUs (AMD EPYC).", "ωB97X-D3(BJ) relaxation of a complex, its vibrations, and single points in four functionals, in PySCF (32 atoms): 9,626 s on 16 vCPUs (AMD EPYC).", "ωB97X-D3(BJ) relaxation of a complex, in PySCF (32 atoms): 5,276 s on 16 vCPUs (AMD EPYC)."]}